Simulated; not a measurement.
{"material": "C2/m BaBiO₃(10-1) on Fd-3m ZnGa₂O₄(110)", "family": "junctions of semiconductors and insulators", "design": {"substrate": "ZnGa2O4", "film": "BaBiO3", "fit": 1}, "method": "One abrupt interface between two stoichiometric slabs in vacuum, at 0 K, with the film strained to the substrate. Indices are on the axes of each space group's standard setting. Each crystal was relaxed beforehand in r²SCAN+rVV10 in VASP. The learned potential PET-MAD ranked its faces and endings, and with D3 chose the arrangement, and but for magnetic metals and some other magnets set the film's thinning and inner displacements and each slab's far face, which DFT holds as they are. r²SCAN+rVV10 in our DFT code (PAW, 480 eV, dipole correction) relaxed up to 6 Å on each side of the interface, and the same atoms of each slab alone, for up to three pairs of endings. The values are those of the pair with the highest work of separation less the cost of its two cuts, which is the potential's less what the bare slabs gain in DFT. Band edges are those of the unstrained bulk crystals in HSE06, plus any spin–orbit shift from r²SCAN in VASP, lined up by the atoms' potentials in each slab's middle, and followed to the interface along any field there.", "check_against_measurements": {"summary": "The valence offsets were compared with published measurements on 103 pairs, whatever face was measured, and the conduction offsets on 40, many of them derived from measured gaps. They were 0.91 and 0.93 eV off (root mean square). Half of the valence offsets were within 0.38 eV, but 19 missed by over 1 eV, and the worst by 3.9 eV. Sorted afterwards, those with a face that is said to be made neutral by a partly filled plane, or with a warning of a field, did no better than predicting no change, and those with a gap of over 6 eV were about 1.2 eV off. The work and the dipole are unchecked. About a fifth of the library was added after this comparison: most of its magnets, ordered alloys and semimetals, every crystal of over 24 atoms, and those with Pr, Nd or a noble gas.", "properties": {"valence offset": {"bar": "missed, with a mean error in a change of 0.92 eV, against a bar of 0.35 and 1.76 for predicting no change", "least_change_taken_as_resolved": "0.95 eV"}, "conduction offset": {"bar": "missed, with a mean error in a change of 0.70 eV, against a bar of 0.35 and 1.42 for predicting no change", "least_change_taken_as_resolved": "0.95 eV"}}}, "known_limit": "Our DFT code often warns that a k-mesh, which is shifted off Γ, lacks the crystal's symmetry. For 107 bulk crystals with that warning, the HSE06 gaps were within 0.1 eV of VASP's. Its effect on the slabs is untested.", "warnings": ["Spin–orbit coupling may close or invert BaBiO₃'s gap, which these edges don't allow for, so they may be out by a few tenths of an eV.", "Nothing tests how far the two crystals would react in time, or whether this interface could be grown. Other faces, endings or oxygen contents can give very different values."], "caution": "Some of these results are doubtful; see the notes after them.", "substrate": {"formula": "ZnGa2O4", "space_group": "Fd-3m", "lattice_lengths_A": [8.322, 8.322, 8.322], "face": "(110)", "cells_in_the_ending": 1, "outer_planes_before_relaxing": "GaO₂, Zn₂Ga₂O₄ at 1.6 Å, Ga₂O₄ at 3.1 Å (the cut goes through a plane of Ga₂O₄, and leaves it partly filled, with GaO₂)", "on_the_relaxed_bare_face": "each element's outermost atom lies at a depth of 0.0 Å for O, 0.4 Å for Ga and 1.4 Å for Zn", "hse06_gap_eV": 4.42, "r2scan_rvv10_gap_without_spin_orbit_coupling_eV": 3.2, "spin_orbit_coupling_included": true, "bare_ionisation_energy_eV": 8.62, "bare_electron_affinity_eV": 4.2}, "film": {"formula": "BaBiO3", "space_group": "C2/m", "lattice_lengths_A": [10.615, 6.133, 6.196], "face": "(10-1)", "cells_in_the_ending": 1, "outer_planes_before_relaxing": "O₂, O at 1.2 Å, Ba₂Bi₂ at 1.6 Å, O at 2.1 Å (the cut goes through a plane of O₄, and leaves it partly filled, with O₂)", "on_the_relaxed_bare_face": "each element's outermost atom lies at a depth of 0.0 Å for O, 0.9 Å for Bi and 0.9 Å for Ba", "note": "The lattice lengths are the unstrained crystal's, and the bare levels the strained film's.", "hse06_gap_eV": 0.59, "r2scan_rvv10_gap_without_spin_orbit_coupling_eV": 0.24, "spin_orbit_coupling_included": true, "bare_ionisation_energy_eV": 5.5, "bare_electron_affinity_eV": 4.91}, "fit": "1 cell of BaBiO₃(10-1) on 1 of ZnGa₂O₄(110), with [010] along [1-10], in 49.0 Å² and 178 atoms; the film is strained by −3.9% and −4.0% in the plane and +3.3% along its normal", "values": {"valence_offset_eV": 2.07, "conduction_offset_eV": -1.76, "work_of_separation_J_per_m2": 1.82, "shortest_distance_across_A": 1.85, "interface_dipole_eV": -1.05, "alignment": "straddling (type I), with the lower conduction edge in BaBiO₃ and the higher valence edge in BaBiO₃"}, "standard_errors": {}, "definitions": {"valence_offset_eV": "The film's valence edge less the substrate's.", "conduction_offset_eV": "The film's conduction edge less the substrate's.", "work_of_separation_J_per_m2": "The energy to part the interface into two relaxed slabs, with the film still strained.", "shortest_distance_across_A": "The shortest distance between an atom of the substrate and one of the film.", "interface_dipole_eV": "How far joining raises the film's levels against the substrate's, from where a common vacuum level puts them."}, "search": ["the learned potential PET-MAD, with D3's dispersion, relaxed 32 placings of 2 pairs of endings, and has a work of separation of 1.89 J/m² for this one", "ZnGa₂O₄ ends, before relaxing and in one cell of its face, in GaO₂, Zn₂Ga₂O₄ at 1.6 Å, Ga₂O₄ at 3.1 Å (the cut goes through a plane of Ga₂O₄, and leaves it partly filled, with GaO₂)", "BaBiO₃ ends, before relaxing and in one cell of its face, in O₂, O at 1.2 Å, Ba₂Bi₂ at 1.6 Å, O at 2.1 Å (the cut goes through a plane of O₄, and leaves it partly filled, with O₂)"], "other_endings": ["in the same DFT with BaBiO₃ ending in another arrangement of the same planes, which ranks 0.53 J/m² behind: valence offset +1.59 eV, conduction offset −2.24 eV, dipole −1.69 eV and work of separation 1.36 J/m², with a bare ionisation energy of 5.34 eV for BaBiO₃ and O–Ga nearest across (its joined cell's furthest atom, of O, moved 0.64 Å)"], "bonding": "shortest distance across 1.85 Å (O–Ga, the film's atom first); contacts within 1.17 times their covalent radii and 0.7 Å of both atoms' shortest: O–Ga 6.1 per nm² at 1.85–1.97 Å, O–Zn 2.0 per nm² at 2.01 Å, Bi–O 4.1 per nm² at 2.12–2.34 Å, Ba–O 8.2 per nm² at 2.59–3.17 Å", "structure": {"cell_A": [[5.885, 0.0, 0.0], [0.0, 8.322, 0.0], [0.0, 0.0, 60.48]], "symbols": "O Ga O Zn Zn Ga Ga O O O O O O Ga Ga O O Zn Zn Ga Ga O O O O O O Ga Ga O O Zn Zn Ga Ga O O O O O O Ga Ga O O Zn Zn Ga Ga O O O O O O Ga Ga O O Zn Zn Ga Ga O O O O O O Ga Ga O O Zn Zn Ga Ga O O O O O O Ga Ga O O Zn Zn Ga Ga O O O O O Ga O O O O Ba Bi Bi Ba O O O O O O Ba Bi Bi Ba O O O O O O Ba Bi Bi Ba O O O O O O Ba Bi Bi Ba O O O O O O Ba Bi Bi Ba O O O O O O Ba Bi Bi Ba O O O O O O Ba Bi Bi Ba O O O O O O Ba Bi Bi Ba O O O", "substrate_atoms": 98, "positions_from_the_learned_potential_A": [[2.95, 4.87, 7.23], [2.95, 3.18, 7.65], [2.94, 1.29, 7.61], [2.94, 6.18, 8.62], [5.88, 3.94, 9.23], [1.6, 0.92, 9.01], [4.28, 0.91, 9.01], [4.34, 2.92, 8.98], [4.46, 7.41, 8.93], [1.55, 2.93, 8.98], [1.43, 7.41, 8.93], [2.94, 1.16, 10.38], [0.0, 0.96, 10.11], [0.0, 7.22, 10.19], [2.94, 3.12, 10.46], [2.94, 5.07, 10.49], [0.0, 5.3, 10.5], [5.88, 2.03, 11.83], [2.94, 8.23, 11.9], [4.4, 5.24, 11.84], [1.49, 5.24, 11.84], [1.31, 7.18, 11.83], [1.58, 3.22, 11.86], [4.57, 7.18, 11.83], [4.31, 3.22, 11.86], [0.0, 5.3, 13.17], [2.94, 5.11, 13.17], [2.94, 3.12, 13.31], [0.0, 7.28, 13.31], [0.0, 0.95, 13.44], [2.94, 1.14, 13.44], [2.94, 6.24, 14.78], [0.0, 4.16, 14.78], [1.47, 1.04, 14.78], [4.41, 1.04, 14.78], [4.28, 3.03, 14.78], [4.55, 7.38, 14.78], [1.61, 3.03, 14.78], [1.34, 7.38, 14.78], [2.94, 1.14, 16.11], [0.0, 0.95, 16.11], [0.0, 7.28, 16.25], [2.94, 3.12, 16.25], [2.94, 5.11, 16.38], [0.0, 5.3, 16.38], [0.0, 2.08, 17.72], [2.94, 0.0, 17.72], [4.41, 5.2, 17.72], [1.47, 5.2, 17.72], [1.34, 7.19, 17.72], [1.61, 3.22, 17.72], [4.55, 7.19, 17.72], [4.28, 3.22, 17.72], [0.0, 5.3, 19.06], [2.94, 5.11, 19.06], [2.94, 3.12, 19.19], [0.0, 7.28, 19.19], [0.0, 0.95, 19.33], [2.94, 1.14, 19.33], [2.94, 6.24, 20.66], [0.0, 4.16, 20.66], [1.47, 1.04, 20.66], [4.41, 1.04, 20.66], [4.28, 3.03, 20.66], [4.55, 7.38, 20.66], [1.61, 3.03, 20.66], [1.34, 7.38, 20.66], [2.94, 1.14, 22.0], [0.0, 0.95, 22.0], [0.0, 7.28, 22.13], [2.94, 3.12, 22.13], [2.94, 5.11, 22.27], [0.0, 5.3, 22.27], [5.88, 2.06, 23.62], [2.94, 8.28, 23.57], [4.43, 5.2, 23.6], [1.48, 5.22, 23.6], [1.32, 7.19, 23.61], [1.6, 3.21, 23.6], [4.56, 7.18, 23.61], [4.3, 3.22, 23.55], [0.03, 5.28, 24.95], [2.96, 5.07, 24.94], [2.98, 3.07, 24.98], [5.85, 7.27, 25.15], [5.87, 1.02, 25.3], [2.98, 1.13, 25.17], [2.93, 6.4, 26.42], [0.12, 4.2, 26.55], [1.54, 1.05, 26.42], [4.39, 0.95, 26.63], [4.35, 2.96, 26.37], [4.52, 7.4, 26.52], [1.7, 3.01, 26.62], [1.33, 7.48, 26.44], [2.71, 0.8, 27.94], [3.32, 3.77, 27.64], [5.13, 4.78, 28.2], [2.91, 0.86, 53.25], [5.08, 5.29, 53.23], [1.1, 3.18, 52.67], [3.91, 7.25, 52.04], [1.09, 1.0, 52.37], [0.8, 5.11, 52.02], [3.93, 3.02, 52.35], [1.04, 7.15, 51.76], [5.61, 4.92, 50.27], [2.61, 4.92, 51.0], [5.06, 1.3, 50.47], [2.07, 1.26, 50.43], [3.68, 7.3, 49.4], [0.74, 2.96, 48.91], [3.71, 5.14, 48.93], [3.67, 1.0, 48.98], [0.75, 7.29, 48.99], [3.61, 2.99, 48.43], [2.23, 0.67, 47.45], [5.12, 0.68, 47.45], [2.17, 5.52, 47.27], [5.17, 5.52, 47.27], [0.73, 3.19, 46.29], [3.67, 7.26, 45.77], [0.73, 1.03, 45.76], [0.73, 5.19, 45.76], [3.67, 3.11, 45.75], [0.73, 7.18, 45.23], [5.17, 4.85, 44.25], [2.18, 4.86, 44.25], [5.12, 1.38, 44.07], [2.23, 1.37, 44.07], [3.67, 7.37, 43.09], [0.73, 3.12, 42.57], [3.67, 5.2, 42.56], [3.67, 1.04, 42.56], [0.73, 7.29, 42.54], [3.67, 3.04, 42.03], [2.23, 0.71, 41.04], [5.12, 0.71, 41.05], [2.17, 5.55, 40.87], [5.17, 5.55, 40.87], [0.73, 3.23, 39.89], [3.67, 7.29, 39.37], [0.73, 1.06, 39.36], [0.73, 5.22, 39.36], [3.67, 3.15, 39.34], [0.73, 7.21, 38.82], [5.17, 4.89, 37.84], [2.18, 4.89, 37.84], [5.12, 1.41, 37.67], [2.23, 1.41, 37.67], [3.67, 7.41, 36.69], [0.73, 3.15, 36.17], [3.67, 5.24, 36.16], [3.67, 1.08, 36.16], [0.73, 7.33, 36.14], [3.67, 3.07, 35.62], [2.23, 0.74, 34.64], [5.12, 0.75, 34.64], [2.17, 5.59, 34.47], [5.17, 5.58, 34.47], [0.78, 3.23, 33.48], [3.65, 7.34, 32.95], [0.71, 1.04, 32.9], [0.72, 5.25, 32.98], [3.62, 3.15, 33.02], [0.6, 7.22, 32.4], [5.17, 4.77, 31.52], [2.2, 4.96, 31.53], [5.01, 1.59, 31.36], [2.17, 1.13, 31.09], [4.11, 7.47, 30.15], [0.7, 3.15, 29.79], [3.75, 5.36, 29.96], [3.76, 1.11, 29.75], [0.71, 7.21, 28.95], [3.33, 3.12, 29.4], [5.37, 1.19, 28.32], [2.34, 5.3, 28.01]], "relaxed_positions_A": [[2.95, 4.87, 7.23], [2.95, 3.18, 7.65], [2.94, 1.29, 7.61], [2.94, 6.18, 8.62], [5.88, 3.94, 9.23], [1.6, 0.92, 9.01], [4.28, 0.91, 9.01], [4.34, 2.92, 8.98], [4.46, 7.41, 8.93], [1.55, 2.93, 8.98], [1.43, 7.41, 8.93], [2.94, 1.16, 10.38], [0.0, 0.96, 10.11], [0.0, 7.22, 10.19], [2.94, 3.12, 10.46], [2.94, 5.07, 10.49], [0.0, 5.3, 10.5], [5.88, 2.03, 11.83], [2.94, 8.23, 11.9], [4.4, 5.24, 11.84], [1.49, 5.24, 11.84], [1.31, 7.18, 11.83], [1.58, 3.22, 11.86], [4.57, 7.18, 11.83], [4.31, 3.22, 11.86], [0.0, 5.3, 13.17], [2.94, 5.11, 13.17], [2.94, 3.12, 13.31], [0.0, 7.28, 13.31], [0.0, 0.95, 13.44], [2.94, 1.14, 13.44], [2.94, 6.24, 14.78], [0.0, 4.16, 14.78], [1.47, 1.04, 14.78], [4.41, 1.04, 14.78], [4.28, 3.03, 14.78], [4.55, 7.38, 14.78], [1.61, 3.03, 14.78], [1.34, 7.38, 14.78], [2.94, 1.14, 16.11], [0.0, 0.95, 16.11], [0.0, 7.28, 16.25], [2.94, 3.12, 16.25], [2.94, 5.11, 16.38], [0.0, 5.3, 16.38], [0.0, 2.08, 17.72], [2.94, 0.0, 17.72], [4.41, 5.2, 17.72], [1.47, 5.2, 17.72], [1.34, 7.19, 17.72], [1.61, 3.22, 17.72], [4.55, 7.19, 17.72], [4.28, 3.22, 17.72], [0.0, 5.3, 19.06], [2.94, 5.11, 19.06], [2.94, 3.12, 19.19], [0.0, 7.28, 19.19], [0.0, 0.95, 19.33], [2.94, 1.14, 19.33], [2.94, 6.24, 20.66], [0.0, 4.16, 20.66], [1.47, 1.04, 20.66], [4.41, 1.04, 20.66], [4.28, 3.03, 20.66], [4.55, 7.38, 20.66], [1.61, 3.03, 20.66], [1.34, 7.38, 20.66], [2.94, 1.14, 22.0], [0.0, 0.95, 22.0], [0.0, 7.28, 22.13], [2.94, 3.12, 22.13], [2.94, 5.11, 22.27], [0.0, 5.3, 22.27], [5.88, 2.06, 23.62], [2.94, 8.28, 23.58], [4.43, 5.2, 23.6], [1.48, 5.22, 23.6], [1.32, 7.19, 23.6], [1.6, 3.21, 23.6], [4.56, 7.18, 23.61], [4.29, 3.22, 23.55], [0.02, 5.29, 24.94], [2.96, 5.07, 24.93], [2.97, 3.07, 24.99], [5.85, 7.28, 25.14], [5.87, 1.01, 25.29], [2.98, 1.13, 25.17], [2.93, 6.4, 26.42], [0.15, 4.21, 26.56], [1.53, 1.05, 26.42], [4.4, 0.96, 26.63], [4.36, 2.96, 26.37], [4.53, 7.4, 26.52], [1.7, 2.99, 26.62], [1.34, 7.48, 26.44], [2.74, 0.79, 27.94], [3.35, 3.79, 27.65], [5.12, 4.8, 28.19], [2.89, 0.87, 53.25], [5.06, 5.3, 53.22], [1.08, 3.19, 52.66], [3.89, 7.26, 52.03], [1.07, 1.0, 52.36], [0.78, 5.12, 52.01], [3.91, 3.03, 52.34], [1.02, 7.16, 51.75], [5.59, 4.92, 50.26], [2.6, 4.92, 50.99], [5.04, 1.31, 50.46], [2.05, 1.27, 50.42], [3.66, 7.31, 49.39], [0.72, 2.96, 48.9], [3.69, 5.15, 48.92], [3.65, 1.0, 48.97], [0.73, 7.3, 48.98], [3.59, 2.99, 48.42], [2.21, 0.68, 47.44], [5.1, 0.69, 47.44], [2.15, 5.53, 47.26], [5.15, 5.52, 47.26], [0.71, 3.2, 46.28], [3.65, 7.27, 45.76], [0.71, 1.03, 45.75], [0.71, 5.19, 45.75], [3.65, 3.12, 45.74], [0.71, 7.19, 45.22], [5.15, 4.86, 44.24], [2.16, 4.86, 44.24], [5.1, 1.38, 44.06], [2.21, 1.38, 44.06], [3.66, 7.38, 43.08], [0.71, 3.12, 42.56], [3.65, 5.21, 42.55], [3.65, 1.05, 42.55], [0.71, 7.3, 42.54], [3.65, 3.04, 42.02], [2.21, 0.72, 41.04], [5.1, 0.72, 41.04], [2.15, 5.56, 40.86], [5.15, 5.56, 40.86], [0.71, 3.23, 39.88], [3.65, 7.3, 39.36], [0.71, 1.07, 39.35], [0.71, 5.23, 39.35], [3.65, 3.15, 39.33], [0.71, 7.22, 38.82], [5.15, 4.89, 37.84], [2.16, 4.9, 37.84], [5.1, 1.42, 37.66], [2.21, 1.41, 37.66], [3.66, 7.41, 36.68], [0.71, 3.16, 36.16], [3.65, 5.25, 36.15], [3.65, 1.08, 36.15], [0.71, 7.33, 36.13], [3.65, 3.08, 35.61], [2.21, 0.75, 34.63], [5.1, 0.75, 34.63], [2.15, 5.6, 34.46], [5.15, 5.59, 34.46], [0.75, 3.24, 33.5], [3.64, 7.36, 32.98], [0.7, 1.05, 32.87], [0.7, 5.25, 32.97], [3.61, 3.16, 33.02], [0.58, 7.22, 32.4], [5.16, 4.76, 31.49], [2.19, 4.93, 31.55], [5.02, 1.64, 31.36], [2.17, 1.14, 31.09], [4.19, 7.48, 30.23], [0.7, 3.17, 29.76], [3.72, 5.38, 29.98], [3.77, 1.1, 29.76], [0.69, 7.18, 28.93], [3.35, 3.12, 29.4], [5.4, 1.19, 28.32], [2.31, 5.28, 27.97]], "largest_force_eV_per_A": 0.022}, "notes_on_the_results": {"warnings": ["ZnGa₂O₄'s bare levels, and so the dipole, are those of its partly filled plane, and may be far from a real surface's. So may the line-up, where the crystals hardly bond.", "BaBiO₃'s bare levels, and so the dipole, are those of its partly filled plane, and may be far from a real surface's. So may the line-up, where the crystals hardly bond.", "The joined cell has rearranged, moving an atom of O in ZnGa₂O₄ by 2.2 Å, and another search could end elsewhere."]}, "run_times": ["structure search with the learned potential PET-MAD and D3 (178 atoms): 558 s on 16 vCPUs (Intel Xeon).", "r²SCAN+rVV10 potentials and edges of a bulk crystal in our DFT code, 2 runs (10 to 14 atoms): 4 to 6 s each on 16 vCPUs (AMD EPYC, Intel Xeon).", "HSE06 band edges of a bulk crystal in our DFT code, 2 runs (10 to 14 atoms): 16 to 18 s each on 16 vCPUs (AMD EPYC, Intel Xeon).", "r²SCAN+rVV10 relaxation of a slab in our DFT code, 5 runs (80 to 178 atoms): 74 to 1,840 s each on 16 vCPUs (AMD EPYC, Intel Xeon).", "r²SCAN+rVV10 single point of a slab in our DFT code, 5 runs (80 to 178 atoms): 63 to 347 s each on 16 vCPUs (AMD EPYC)."]}